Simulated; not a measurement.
{"property": "nucleation of a metal on a surface: a small cluster, flat against heaped", "metal": "Al", "atoms": 5, "substrate": "Si(111), with one H on each top Si atom", "series": ["Al clusters on Si(111), with one H on each top Si atom, by the number of atoms", "Clusters of 5 atoms on Si(111), with one H on each top Si atom, by the metal", "Clusters of 5 Al atoms, by the substrate"], "slab": "The slab was cut from the bulk crystal, with 3 bilayers and an H-capped back. The lowest bilayer and its H are held. Its cell has 72 atoms.", "method": "Plane-wave PAW DFT, with a dipole correction, a 2×2 k-mesh and 0.03 eV of Gaussian smearing, from which the energies are extrapolated to none. r²SCAN+rVV10 (cutoff 510 eV) chose the structures. PBEsol (510 eV) and rev-vdW-DF2 (510 eV) relaxed those again wherever they give a value, with no wider search. All are on r²SCAN+rVV10's lattice. In the DFT code each final energy had a search for lower electronic states with collinear spins, which doesn't try every magnetic order. There is no spin–orbit, zero-point or thermal term, and no vibrations were calculated. The free atom is in each method's lowest state, which needn't be the real atom's.", "search": "The learned potentials PET-MAD-S v1.6.0 and PET-OMat-S v1.0.0 (with D3) and a third one relaxed 570 random, grown and altered starts, some of them as deep as the lone adatom, and any that split or came within 4.3 Å of its periodic image was dropped. r²SCAN+rVV10 at 450 eV on a 1×1 k-mesh shifted off Γ began to relax 36 of their low structures, and went on with 14, of which 5 had the full settings. A potential also chose some of the relaxations' steps, but every structure here ends on DFT's own forces (at most 0.06 eV/Å, or 0.08 in the other relaxed methods).", "definitions": "A cluster is heaped if an atom sits on top of others, or stands over 1.2 Å above one and clearly further from the slab, so an upright one counts. Any other is called flat, and can be tilted, puckered or even three-dimensional. Either may be a saddle. One under which a bond of the slab has parted counts apart, as reacted. Reactions, alloying and defects weren't searched for. But for their difference, the energies are of the lower of flat and heaped, and a positive binding is a gain.", "known_errors": "This method missed our own marks against measurements. In r²SCAN+rVV10, dimers' binding on metals had a median error of 47% (0.09 eV; always guessing the measured median gives 34%), too strong in 6 of 14, with the right sign in 10 of 11 changes over 0.1 eV. Lone atoms' binding, nearly all on metals, had a median error of 26% (0.53 eV; always guessing the measured median gives 15%), too strong in 21 of 26, with the right sign in 48 of 62 changes over 0.1 eV. Whether the flat cluster of six is the lower gave the observed wetting in 50 of 59 pairs, and wrongly said 'wets' in 9 and 'does not wet' in 0, while guessing that metals alone are wetted gets 50. No nitride, silica or passivated face was among these. A search of twice the effort from another seed, on 25 random pairs of this sort, ended over 0.1 eV lower for 8 of 129 structures and as much higher for 1 (by at most 1.2 eV, or 11% of that one's binding against free atoms). It found 6 forms that the first hadn't, and missed 3. With a denser mesh (and a metal one layer thicker) or a wider sheet, the binding per atom of 12 clusters of four against free atoms moved by at most 0.09 eV (2%). Heaped less flat moved by at most 0.11 eV (10% of its mean size), but for one case whose new search missed the lowest heap, by 2.0 eV.", "doubts": ["Some of these results are doubtful; see the notes after them."], "energies_eV": {"heaped less flat, for the whole cluster (positive if flat is lower)": {"r²SCAN+rVV10": -0.11, "rev-vdW-DF2": -0.2}, "binding per atom, against lone adatoms": {"r²SCAN+rVV10": 1.16, "rev-vdW-DF2": 0.98}, "binding of the last atom, against a lone adatom": {"r²SCAN+rVV10": 1.43}, "energy per atom over the bulk metal": {"r²SCAN+rVV10": 1.76, "rev-vdW-DF2": 1.49}, "binding per atom, against free atoms": {"r²SCAN+rVV10": 1.98, "rev-vdW-DF2": 1.85}, "binding against two clusters, of 3 and 2 atoms": {"r²SCAN+rVV10": 2.55, "rev-vdW-DF2": 2.26}}, "agreement_on_the_sign": {"heaped less flat, for the whole cluster (positive if flat is lower)": "all 2 methods agree", "binding per atom, against lone adatoms": "all 2 methods agree"}, "changes_of_form": ["In PBEsol the flat cluster reacted with the surface.", "In PBEsol the heaped cluster reacted with the surface.", "Of the heaped structures that r²SCAN+rVV10 followed, 4 became flat and 4 reacted with the surface. So the one that is given may be barely stable, or a saddle."], "reacted_over_the_lowest_intact_in_r²SCAN+rVV10_eV": -2.64, "structures_in_r²SCAN+rVV10": {"surface_cell_ang": [[11.53, 0.0], [-5.77, 9.99]], "flat": {"shape": "three-dimensional", "raised_atoms": 0, "distances_between_neighbours_ang": [2.47, 2.5, 2.51, 2.58, 2.59, 2.72, 2.76], "each_atom's_nearest_in_the_slab_ang": ["H 3.37", "H 3.32", "H 3.05", "H 2.15", "H 2.11"], "heights_over_the_clean_slab's_highest_atom_but_H_ang": [4.26, 4.09, 4.2, 3.63, 3.49], "largest_move_of_a_slab_atom_but_H_ang": 0.06, "atoms'_Hirshfeld_moments_muB": [0.0, -0.1, -0.1, 0.5, 0.5], "moment_of_the_cell_muB": 1.0, "highest_filled_and_lowest_empty_level_on_the_mesh_from_the_vacuum_eV": [-4.7, -4.02], "binding_within_the_cluster_lifted_off_and_frozen_eV": 9.25, "binding_of_that_frozen_cluster_to_the_slab_eV": 0.55, "distance_to_its_periodic_image_ang": 6.8, "atoms_from_its_middle_ang": ["Al -0.97 0.44 0.33", "Al 1.78 0.55 0.15", "Al 0.74 -1.68 0.26", "Al -1.77 -1.84 -0.30", "Al 0.21 2.52 -0.44"], "nearest_slab_atoms_ang": ["H 0.24 1.90 -2.46", "H -1.76 -1.57 -2.44", "H 2.18 -1.53 -2.42"]}, "heaped": {"shape": "three-dimensional", "raised_atoms": 1, "distances_between_neighbours_ang": [2.5, 2.53, 2.59, 2.61, 2.71, 2.77, 2.8, 3.01], "each_atom's_nearest_in_the_slab_ang": ["H 2.03", "H 2.01", "H 2.25", "H 4.13", "H 2.69, H 2.86"], "heights_over_the_clean_slab's_highest_atom_but_H_ang": [3.43, 3.32, 3.54, 5.18, 3.39], "largest_move_of_a_slab_atom_but_H_ang": 0.04, "atoms'_Hirshfeld_moments_muB": [0.0, 0.1, 0.1, 0.3, 0.3], "moment_of_the_cell_muB": 1.0, "highest_filled_and_lowest_empty_level_on_the_mesh_from_the_vacuum_eV": [-4.33, -3.96], "binding_within_the_cluster_lifted_off_and_frozen_eV": 9.12, "binding_of_that_frozen_cluster_to_the_slab_eV": 0.8, "distance_to_its_periodic_image_ang": 7.8, "atoms_from_its_middle_ang": ["Al 0.97 1.62 -0.34", "Al -0.67 -1.76 -0.45", "Al 1.76 -0.88 -0.23", "Al -0.37 -0.07 1.41", "Al -1.69 1.08 -0.38"], "nearest_slab_atoms_ang": ["H -1.57 -1.58 -2.25", "H 0.34 1.80 -2.27", "H 2.36 -1.58 -2.28", "H -3.47 1.75 -2.28"]}, "reacted": {"shape": "planar", "distances_between_neighbours_ang": [2.49, 2.49, 2.6, 2.62, 2.65, 2.65, 2.94], "each_atom's_nearest_in_the_slab_ang": ["H 1.74, Si 2.55", "H 1.82", "Si 2.81", "H 1.58, H 1.77, Si 2.75", "Si 2.67, H 3.06"], "heights_over_the_clean_slab's_highest_atom_but_H_ang": [2.19, 2.99, 2.74, 2.54, 2.47], "slab_bonds_parted": {"H–Si": 2}, "largest_move_of_a_slab_atom_but_H_ang": 0.18, "atoms'_Hirshfeld_moments_muB": [0.1, 0.2, 0.1, 0.0, 0.4], "moment_of_the_cell_muB": 1.0, "highest_filled_and_lowest_empty_level_on_the_mesh_from_the_vacuum_eV": [-4.51, -3.83], "distance_to_its_periodic_image_ang": 7.0, "atoms_from_its_middle_ang": ["Al 0.50 0.88 -0.40", "Al -1.91 -0.60 0.40", "Al 0.43 -1.68 0.15", "Al -1.69 2.00 -0.05", "Al 2.67 -0.61 -0.11"], "nearest_slab_atoms_ang": ["H -2.43 3.36 0.31", "H -0.11 2.05 0.74", "H -2.54 -1.30 -1.16", "Si -0.39 2.07 -2.47", "Si 1.47 -1.22 -2.42", "H -4.32 2.04 -1.11", "H 5.49 -1.24 -1.10", "H 3.52 2.22 -1.08", "Si -2.33 -1.19 -2.71", "H -0.41 -4.55 -1.09", "Si -0.37 -0.10 -3.38", "Si 3.40 -0.13 -3.28"]}}, "lone_adatom": {"binding_against_the_free_atom_eV": {"r²SCAN+rVV10": 0.82, "PBEsol": 1.37, "rev-vdW-DF2": 0.87}, "in_r²SCAN+rVV10": {"each_atom's_nearest_in_the_slab_ang": ["H 2.35, H 2.49, H 2.52"], "heights_over_the_clean_slab's_highest_atom_but_H_ang": [1.9], "largest_move_of_a_slab_atom_but_H_ang": 0.07, "bader_charge_e": 0.53, "atoms'_Hirshfeld_moments_muB": [-0.3], "moment_of_the_cell_muB": -1.0, "highest_filled_and_lowest_empty_level_on_the_mesh_from_the_vacuum_eV": [-3.72, -3.51]}}, "free_atom's_unpaired_electrons": {"r²SCAN+rVV10": 1.0, "PBEsol": 1.0, "rev-vdW-DF2": 1.0, "HSE06+D3(BJ)": 1.0}, "bulk_metal_cohesive_energy_eV": {"r²SCAN+rVV10": 3.74, "PBEsol": 3.81, "rev-vdW-DF2": 3.35}, "clean_slab_in_r²SCAN+rVV10": {"band_edges_from_the_vacuum_on_a_3x3_mesh_through_Gamma_eV": [-4.92, -3.63]}, "other_runs": "Those of the lone adatom, the clean slab and the other references are in this pair's record of two atoms, and each smaller cluster's in its own.", "notes_on_the_results": {"doubts": ["The lone adatom is only metastable. A separate search found one that stretches or opens a bond of the surface, and is more strongly bound by 0.21 eV in PBEsol (13% of its binding), 0.57 eV in r²SCAN+rVV10 (41% of its binding) and 0.34 eV in rev-vdW-DF2 (28% of its binding).", "With 5 Al a learned potential gave a lower structure that came too near its periodic image, such as an endless chain, so a larger cell may hold a lower and longer shape.", "With 2, 3, 4 and 5 Al a reacted structure lies lower in r²SCAN+rVV10, so the intact ones that the energies use are only metastable.", "The program questioned the state or energy of the lone adatom in HSE06+D3(BJ) (dispersion_reference_change)."]}, "run_times": ["relaxations with a learned potential, and not DFT, 5 runs (77 atoms): 1 to 26 s each on one shared H100.", "search for a cluster's structures on the learned potential PET-MAD-S v1.6.0 (77 atoms): 364 s on 8 vCPUs (Intel Xeon).", "search for a cluster's structures on the learned potential PET-OMat-S v1.0.0 (77 atoms): 328 s on 8 vCPUs (Intel Xeon).", "r²SCAN+rVV10 points of a first look at a cluster, in the DFT code, 9 runs (77 atoms): 54 to 194 s each on 8 vCPUs (AMD EPYC, AMD EPYC 9755, Intel Xeon).", "r²SCAN+rVV10 points of a first look at a cluster (first steps chosen on PET-MAD-S v1.6.0, corrected to them), in the DFT code, 11 runs (77 atoms): 65 to 177 s each on 8 vCPUs (AMD EPYC, AMD EPYC 9755, Intel Xeon).", "r²SCAN+rVV10 points of a first look at a cluster (first steps chosen on PET-OMat-S v1.0.0, corrected to them), in the DFT code, 11 runs (77 atoms): 69 to 192 s each on 8 vCPUs (AMD EPYC, Intel Xeon).", "r²SCAN+rVV10 points that relax a cluster (first steps chosen on PET-MAD-S v1.6.0, corrected to them), in the DFT code, 3 runs (77 atoms): 146 to 1,772 s each on 8 vCPUs (AMD EPYC, AMD EPYC 9755, Intel Xeon).", "r²SCAN+rVV10 points that relax a cluster (first steps chosen on PET-OMat-S v1.0.0, corrected to them), in the DFT code, 3 runs (77 atoms): 270 to 1,447 s each on 8 vCPUs (AMD EPYC, AMD EPYC 9755, Intel Xeon).", "r²SCAN+rVV10 points that relax a cluster, in the DFT code, 6 runs (77 atoms): 34 to 1,028 s each on 8 vCPUs (AMD EPYC, AMD EPYC 9755).", "r²SCAN+rVV10 points that relax a cluster, with the search for lower states, in the DFT code, 3 runs (77 atoms): 256 to 486 s each on 16 vCPUs (AMD EPYC, AMD EPYC 9755, Intel Xeon).", "r²SCAN+rVV10 points that relax a cluster, with the search for lower states (first steps chosen on PET-OMat-S v1.0.0, corrected to them), in the DFT code (77 atoms): 518 s on 16 vCPUs (AMD EPYC 9755).", "search for a cluster's structures at the lone adatom's depth, on the learned potential PET-MAD-S v1.6.0, 2 runs (77 atoms): 140 to 144 s each on 16 vCPUs (Intel Xeon).", "search for a cluster's structures at the lone adatom's depth, on the learned potential PET-OMat-S v1.0.0, 2 runs (77 atoms): 126 to 129 s each on 16 vCPUs (AMD EPYC, Intel Xeon).", "r²SCAN+rVV10 points that relax a cluster, with the search for lower states (first steps chosen on PET-MAD-S v1.6.0, corrected to them), in the DFT code (77 atoms): 222 s on 16 vCPUs (AMD EPYC).", "r²SCAN+rVV10 points of a first look at a cluster (first steps chosen on PET-MAD-S v1.6.0, corrected to them), in the DFT code, 4 runs (77 atoms): 22 to 34 s each on one H100.", "r²SCAN+rVV10 points of a first look at a cluster (first steps chosen on PET-OMat-S v1.0.0, corrected to them), in the DFT code (77 atoms): 21 s on one H100.", "r²SCAN+rVV10 points that relax a cluster (first steps chosen on PET-MAD-S v1.6.0, corrected to them), in the DFT code, 2 runs (77 atoms): 35 to 78 s each on one H100.", "PBEsol points that relax a cluster, with the search for lower states, in the DFT code, 4 runs (77 atoms): 281 to 603 s each on 16 vCPUs (AMD EPYC 9755, Intel Xeon, Intel Xeon 6975P-C).", "rev-vdW-DF2 points that relax a cluster, with the search for lower states, in the DFT code (77 atoms): 171 s on 16 vCPUs (AMD EPYC).", "r²SCAN+rVV10 single points of a cluster lifted off its slab, with the search for lower states, in the DFT code, 2 runs (5 atoms): 89 to 151 s each on 8 vCPUs (AMD EPYC 9755).", "PBEsol points that relax a cluster, with the search for lower states (first steps chosen on PET-OMat-S v1.0.0, corrected to them), in the DFT code (77 atoms): 632 s on 16 vCPUs (AMD EPYC 9755).", "rev-vdW-DF2 points that relax a cluster, with the search for lower states (first steps chosen on PET-OMat-S v1.0.0, corrected to them), in the DFT code (77 atoms): 368 s on 16 vCPUs (AMD EPYC 9755)."]}